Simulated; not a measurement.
{"formula": "Fr2Ag2HfSe4", "space_group": "C222", "property": "Bader charges", "method": {"name": "r²SCAN+rVV10, with Bader's analysis of the density", "program": "our DFT code", "known_error": "In our tests on over 100 crystals, our DFT code's and VASP's mean charges of an element differed by 0.01 e in the median, and by about 0.3 e at most, in perchlorates, where our DFT code's match a calculation with all the electrons."}, "notes": ["A Bader charge is not an oxidation state: in a salt it's usually smaller, and in an alloy it also counts how the atoms share the space.", "Our own script averages the atoms' charges, and gives any maximum of the density on a bond between two like atoms of a non-metal or metalloid to those atoms.", "The values leave out spin–orbit coupling.", "The remaining notes are on the crystal's structure and ground state.", "Nearly all the compounds of Fr from which the hull is built are copies of like elements' compounds, so a missing competing phase is likelier than usual.", "r²SCAN+rVV10 puts Cu's and Ag's filled d levels too high, so such a compound's gap is typically 0.6 to 1.1 eV too narrow, and can close."], "values": {"mean_charges_e": {"Fr": 0.8, "Ag": 0.21, "Hf": 1.91, "Se": -0.98}, "mean_basin_volumes_Å3": {"Fr": 41.2, "Ag": 23.3, "Hf": 14.9, "Se": 35.8}}, "structure": {"cell": {"a": 6.302, "b": 14.491, "c": 6.292}, "sites": [["Fr", "4k", 0.25, 0.25, 0.2705], ["Ag", "2a", 0, 0, 0], ["Ag", "2c", 0.5, 0, 0.5], ["Hf", "2b", 0, 0.5, 0], ["Se", "8l", 0.2306, 0.3976, 0.7712]], "relaxed_in": "r²SCAN+rVV10", "starting_structure": "a guess, made by putting other elements into another crystal's structure, with its cell estimated from like compounds, by learned potentials and a fit to DFT's volumes"}, "ground_state": {"method": "r²SCAN+rVV10", "program": "our DFT code", "energy_above_hull_meV_per_atom": 0, "magnetic_order": "none"}, "run_times": {"this_property": ["Our DFT code, r²SCAN+rVV10 single point with Bader charges (9 atoms, 144 k-points): 1.9 min on 4 vCPUs (Intel Xeon)."]}}